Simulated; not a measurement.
{"material": "Pnma PtSi(100) on P2₁/c NdS₂(100)", "family": "metals on semiconductors and insulators", "design": {"substrate": "NdS2", "film": "PtSi", "fit": 1}, "method": "One abrupt interface between two stoichiometric slabs in vacuum, at 0 K, with the film strained to the substrate. Indices are on the axes of each space group's standard setting. Each crystal was relaxed beforehand in r²SCAN+rVV10 in VASP. The learned potential PET-MAD ranked its faces and endings, and with D3 chose the arrangement, and but for magnetic metals and some other magnets set the film's thinning and inner displacements and each slab's far face, which DFT holds as they are. r²SCAN+rVV10 in our DFT code (PAW, 480 eV, dipole correction) relaxed up to 6 Å on each side of the interface, and the same atoms of each slab alone, for up to three pairs of endings. The values are those of the pair with the highest work of separation less the cost of its two cuts, which is the potential's less what the bare slabs gain in DFT. Band edges are those of the unstrained bulk crystals in HSE06, plus any spin–orbit shift from r²SCAN in VASP, lined up by the atoms' potentials in each slab's middle, and followed to the interface along any field there.", "check_against_measurements": {"summary": "The barriers were compared with published measurements on 249 pairs, whatever face was measured and with a pair's two barriers related by its measured gap, and were 0.45 eV off for electrons and 0.53 for holes (root mean square), with the largest misses on wide gaps. Their differences between two substrates under one metal beat predicting none, though for electrons only narrowly without the gaps of over 5 eV, but those between two metals on one substrate didn't: they were 0.44 eV off against 0.38, though 70% of those measured at 0.2 eV or more had the right sign. The works were compared with those of 62 pairs, mostly from liquid drops on ceramics or glass and then raised by 28% (the median by which the solid metals' calculated surface energies exceed their liquids' measured surface tensions), and were 0.76 J/m² too high on average, most of all on nitrides, SiC and diamond, and their differences were worse than predicting none (1.04 against 0.54 J/m²). The dipole is unchecked. Where two metals' barriers were calculated to differ by 0.65 eV or more, the measured difference was typically a third of that, so a ranking of metals is the calculation's, and may not hold in real contacts. The 25 electron barriers that were calculated at 0.6 eV or less, with 1.5 eV or more for holes, were 0.5 eV too low on average. About a fifth of the library was added after this comparison: most of its magnets, ordered alloys and semimetals, every crystal of over 24 atoms, and those with Pr, Nd or a noble gas. Eleven electron barriers with those metals, seven of them Cr's, were then 0.77 eV off, or 0.43 without Cr on BN, which was 2.2 eV too low. Three more were stopped unfinished.", "properties": {"electron barrier": {"bar": "missed, with an error in a change of substrate of 0.63 eV, against a bar of 0.40 and 1.31 for predicting no change", "least_change_taken_as_resolved": "0.65 eV"}, "hole barrier": {"bar": "missed, with an error in a change of substrate of 0.80 eV, against a bar of 0.40 and 1.71 for predicting no change", "least_change_taken_as_resolved": "0.8 eV"}}, "failed": {"a barrier's change between two metals on one substrate": "an error of 0.44 eV, against a bar of 0.40 and 0.38 for predicting no change", "work of separation": "an error in a change of 1.04 J/m², against a bar of 0.45 and 0.54 for predicting no change"}}, "known_limit": "Against measurements of liquid metals on crystals with a gap, this method's works of separation did worse than predicting no change. They are those of ideal, clean faces, and can be many times the measured ones, above all on diamond, SiC and nitrides.", "warnings": ["The 4f electrons of Nd are held in the core, as for a trivalent atom, by pslibrary's PAW files with an added f projector that was set by agreement with VASP.", "In real NdS₂, 4f levels can lie inside this gap, which may then be narrower, and neither code has them.", "Nothing tests how far the two crystals would react in time, or whether this interface could be grown. Other faces, endings or oxygen contents can give very different values."], "caution": "Some of these results are doubtful; see the notes after them.", "substrate": {"formula": "NdS2", "space_group": "P2_1/c", "lattice_lengths_A": [8.099, 4.035, 8.038], "face": "(100)", "cells_in_the_ending": 1, "outer_planes_before_relaxing": "S₂, Nd₂ at 0.7 Å, S₄ at 3.0 Å", "on_the_relaxed_bare_face": "each element's outermost atom lies at a depth of 0.0 Å for S and 0.8 Å for Nd", "hse06_gap_eV": 1.02, "r2scan_rvv10_gap_without_spin_orbit_coupling_eV": 0.57, "spin_orbit_coupling_included": true, "bare_ionisation_energy_eV": 6.01, "bare_electron_affinity_eV": 4.99}, "film": {"formula": "PtSi", "space_group": "Pnma", "lattice_lengths_A": [5.611, 3.606, 5.932], "face": "(100)", "cells_in_the_ending": 1, "outer_planes_before_relaxing": "Si, Pt₂ at 1.0 Å, Si at 2.0 Å, Si at 2.8 Å", "on_the_relaxed_bare_face": "each element's outermost atom lies at a depth of 0.0 Å for Si and 0.9 Å for Pt", "note": "The lattice lengths are the unstrained crystal's, and the bare levels the strained film's.", "bare_work_function_eV": 5.09}, "fit": "6 cells of PtSi(100) on 4 of NdS₂(100), with [02-1] along [011], in 129.7 Å² and 264 atoms; the film is strained by +5.0% and −3.7% in the plane and −1.2% along its normal", "values": {"electron_barrier_eV": -0.06, "hole_barrier_eV": 1.07, "work_of_separation_J_per_m2": 1.05, "shortest_distance_across_A": 2.2, "interface_dipole_eV": 0.16}, "standard_errors": {"electron_barrier_eV": 0.2, "hole_barrier_eV": 0.2, "interface_dipole_eV": 0.2}, "definitions": {"electron_barrier_eV": "The substrate's conduction edge less the Fermi level.", "hole_barrier_eV": "The Fermi level less the substrate's valence edge.", "work_of_separation_J_per_m2": "The energy to part the interface into two relaxed slabs, with the film still strained.", "shortest_distance_across_A": "The shortest distance between an atom of the substrate and one of the film.", "interface_dipole_eV": "How far joining raises the film's levels against the substrate's, from where a common vacuum level puts them.", "standard_errors": "Rough allowances for tied endings, a field in a slab, charge in r²SCAN's bands or a semimetal's gap on the k-mesh. They aren't statistical, and leave out the method's own error."}, "search": ["the learned potential PET-MAD, with D3's dispersion, relaxed 32 placings, and has a work of separation of 1.00 J/m² for this one", "NdS₂ ends, before relaxing and in one cell of its face, in S₂, Nd₂ at 0.7 Å, S₄ at 3.0 Å", "PtSi ends, before relaxing and in one cell of its face, in Si, Pt₂ at 1.0 Å, Si at 2.0 Å, Si at 2.8 Å", "the potential has no spin, and was given La in place of Nd"], "other_endings": [], "bonding": "shortest distance across 2.20 Å (Si–S, the film's atom first); contacts within 1.17 times their covalent radii and 0.7 Å of both atoms' shortest: Si–S 3.9 per nm² at 2.20–2.26 Å, Pt–S 2.3 per nm² at 2.46–2.56 Å, Pt–Nd 6.9 per nm² at 2.90–3.92 Å, Si–Nd 1.5 per nm² at 3.11–3.48 Å", "structure": {"cell_A": [[4.035, 8.038, 0.0], [-12.105, 8.038, 0.0], [0.0, 0.0, 50.4]], "symbols": "S S Nd Nd S S S S Nd Nd S S S S Nd Nd S S S S Nd Nd S S S S Nd Nd S S S S Nd Nd S S S S Nd Nd S S S S Nd Nd S S S S Nd Nd S S S S Nd Nd S S S S Nd Nd S S S S Nd Nd S S S S Nd Nd S S S S Nd Nd S S S S Nd Nd S S S S Nd Nd S S S S Nd Nd S S S S Nd Nd S S S S Nd Nd S S S S Nd Nd S S S S Nd Nd S S S S Nd Nd S S S S Nd Nd S S S S Nd Nd S S Si Pt Pt Si Si Pt Pt Si Si Pt Pt Si Si Pt Pt Si Si Pt Pt Si Si Pt Pt Si Si Pt Pt Si Si Pt Pt Si Si Pt Pt Si Si Pt Pt Si Si Pt Pt Si Si Pt Pt Si Si Pt Pt Si Si Pt Pt Si Si Pt Pt Si Si Pt Pt Si Si Pt Pt Si Si Pt Pt Si Si Pt Pt Si Si Pt Pt Si Si Pt Pt Si Si Pt Pt Si Si Pt Pt Si Si Pt Pt Si Si Pt Pt Si Si Pt Pt Si Si Pt Pt Si Si Pt Pt Si Si Pt Pt Si Si Pt Pt Si", "substrate_atoms": 144, "positions_from_the_learned_potential_A": [[-7.0, 9.05, 6.53], [-7.13, 13.07, 6.54], [-4.87, 11.01, 7.37], [-9.25, 6.99, 7.37], [-6.67, 11.2, 9.61], [-7.45, 15.22, 9.61], [-5.43, 12.91, 9.65], [-4.66, 8.89, 9.65], [-7.22, 13.09, 11.92], [-6.9, 9.07, 11.92], [-9.12, 7.02, 12.66], [-5.0, 11.04, 12.66], [-7.02, 9.04, 14.82], [-7.11, 13.06, 14.82], [-4.89, 11.01, 15.56], [-9.24, 6.99, 15.56], [-6.68, 11.19, 17.77], [-7.44, 15.21, 17.77], [-5.43, 12.91, 17.81], [-4.66, 8.9, 17.81], [-7.22, 13.09, 20.02], [-6.9, 9.08, 20.02], [-9.12, 7.03, 20.76], [-5.0, 11.05, 20.76], [-7.02, 9.04, 22.91], [-7.11, 13.06, 22.91], [-4.89, 11.01, 23.65], [-9.24, 6.99, 23.65], [-6.66, 11.24, 25.88], [-7.38, 15.28, 25.83], [-5.38, 12.97, 25.83], [-4.71, 8.9, 26.03], [-7.24, 13.2, 27.91], [-7.12, 9.11, 29.27], [-9.17, 7.04, 28.95], [-5.15, 11.22, 28.79], [-2.96, 9.05, 6.53], [-7.13, 5.04, 6.54], [-0.83, 11.01, 7.37], [-5.22, 6.99, 7.37], [-2.64, 11.2, 9.61], [-7.45, 7.18, 9.61], [-5.43, 4.87, 9.65], [-0.62, 8.89, 9.65], [-7.22, 5.05, 11.92], [-2.87, 9.07, 11.92], [-5.09, 7.02, 12.66], [-0.96, 11.04, 12.66], [-2.98, 9.04, 14.82], [-7.11, 5.02, 14.82], [-0.85, 11.01, 15.56], [-5.2, 6.99, 15.56], [-2.64, 11.19, 17.77], [-7.44, 7.17, 17.77], [-5.43, 4.88, 17.81], [-0.63, 8.9, 17.81], [-7.22, 5.06, 20.02], [-2.87, 9.08, 20.02], [-5.09, 7.03, 20.76], [-0.96, 11.05, 20.76], [-2.98, 9.04, 22.91], [-7.11, 5.02, 22.91], [-0.85, 11.01, 23.65], [-5.2, 6.99, 23.65], [-2.63, 11.16, 25.98], [-7.41, 7.18, 25.91], [-5.36, 4.84, 25.99], [-0.73, 8.86, 25.99], [-7.29, 5.13, 27.99], [-2.95, 9.18, 28.22], [-5.24, 6.97, 28.89], [-0.79, 10.83, 29.28], [-11.03, 9.05, 6.53], [0.94, 5.04, 6.54], [-8.9, 11.01, 7.37], [2.85, 6.99, 7.37], [1.4, 3.16, 9.61], [0.62, 7.18, 9.61], [-9.46, 12.91, 9.65], [-8.69, 8.89, 9.65], [0.85, 5.05, 11.92], [-10.94, 9.07, 11.92], [2.98, 7.02, 12.66], [-9.03, 11.04, 12.66], [-11.05, 9.04, 14.82], [0.96, 5.02, 14.82], [-8.92, 11.01, 15.56], [2.87, 6.99, 15.56], [1.39, 3.15, 17.77], [0.63, 7.17, 17.77], [-9.46, 12.91, 17.81], [-8.7, 8.9, 17.81], [0.85, 5.06, 20.02], [-10.94, 9.08, 20.02], [2.98, 7.03, 20.76], [-9.03, 11.05, 20.76], [-11.05, 9.04, 22.91], [0.96, 5.02, 22.91], [-8.92, 11.01, 23.65], [2.87, 6.99, 23.65], [1.4, 3.18, 25.89], [0.5, 7.12, 26.03], [-9.61, 12.97, 26.03], [-8.48, 8.96, 26.1], [0.94, 5.29, 29.39], [-10.82, 9.11, 27.97], [3.16, 7.14, 28.93], [-9.06, 11.28, 28.91], [1.08, 9.05, 6.53], [-3.09, 5.04, 6.54], [-0.83, 2.97, 7.37], [-1.18, 6.99, 7.37], [-2.64, 3.16, 9.61], [-3.42, 7.18, 9.61], [-1.39, 4.87, 9.65], [-0.62, 0.85, 9.65], [-3.18, 5.05, 11.92], [1.17, 9.07, 11.92], [-1.05, 7.02, 12.66], [-0.96, 3.01, 12.66], [1.05, 9.04, 14.82], [-3.07, 5.02, 14.82], [-0.85, 2.97, 15.56], [-1.17, 6.99, 15.56], [-2.64, 3.15, 17.77], [-3.41, 7.17, 17.77], [-1.39, 4.88, 17.81], [-0.63, 0.86, 17.81], [-3.18, 5.06, 20.02], [1.17, 9.08, 20.02], [-1.05, 7.03, 20.76], [-0.96, 3.01, 20.76], [1.05, 9.04, 22.91], [-3.07, 5.02, 22.91], [-0.85, 2.98, 23.65], [-1.17, 6.99, 23.65], [-2.66, 3.12, 25.96], [-3.48, 7.18, 26.01], [-1.43, 4.83, 26.06], [-0.66, 0.85, 25.89], [-3.26, 4.95, 28.23], [1.2, 9.03, 28.03], [-1.38, 7.0, 28.91], [-0.74, 2.86, 28.92], [-1.8, 8.83, 43.87], [-4.0, 9.35, 43.01], [-3.55, 12.18, 42.92], [-5.69, 12.67, 42.08], [-2.45, 10.69, 41.29], [-3.46, 8.78, 40.19], [-3.47, 12.71, 40.1], [-4.63, 10.8, 39.25], [-1.69, 8.81, 38.39], [-3.96, 9.36, 37.43], [-3.18, 12.14, 37.38], [-5.44, 12.7, 36.43], [-2.46, 10.7, 35.56], [-3.66, 8.81, 34.67], [-3.67, 12.69, 34.56], [-4.47, 10.76, 33.3], [-1.17, 8.7, 32.69], [-3.24, 9.21, 31.74], [-2.85, 12.18, 31.58], [-5.07, 12.09, 30.84], [-2.47, 2.13, 43.87], [-0.64, 10.68, 43.01], [-4.22, 5.49, 42.92], [-6.36, 5.97, 42.08], [-3.13, 4.0, 41.29], [-0.1, 10.12, 40.19], [-4.14, 6.02, 40.1], [-5.3, 4.1, 39.25], [-2.36, 2.11, 38.39], [-0.6, 10.7, 37.43], [-3.85, 5.44, 37.38], [-6.11, 6.0, 36.43], [-3.11, 4.02, 35.6], [-0.18, 10.15, 34.64], [-4.31, 6.04, 34.61], [-5.32, 4.13, 33.59], [-2.33, 2.07, 32.76], [-0.43, 10.72, 31.78], [-3.7, 5.46, 31.81], [-5.8, 6.18, 30.9], [-5.16, 7.49, 43.87], [-7.36, 8.01, 43.01], [-6.91, 10.85, 42.92], [-9.05, 11.33, 42.08], [-5.82, 9.35, 41.29], [-6.82, 7.44, 40.19], [-6.83, 11.37, 40.1], [-8.0, 9.46, 39.25], [-5.05, 7.47, 38.39], [-7.32, 8.02, 37.43], [-6.54, 10.8, 37.38], [-8.8, 11.36, 36.43], [-5.86, 9.38, 35.54], [-7.05, 7.44, 34.76], [-7.02, 11.39, 34.69], [-8.14, 9.48, 33.59], [-4.68, 7.57, 32.71], [-6.95, 7.97, 32.04], [-6.58, 10.78, 32.02], [-8.78, 11.31, 31.13], [-7.85, 12.85, 43.87], [2.05, 5.33, 43.01], [2.51, 8.17, 42.92], [0.36, 8.65, 42.08], [-8.51, 14.71, 41.29], [-9.51, 12.8, 40.19], [2.59, 8.7, 40.1], [1.42, 6.78, 39.25], [-7.74, 12.83, 38.39], [2.09, 5.34, 37.43], [2.88, 8.12, 37.38], [0.61, 8.68, 36.43], [-8.5, 14.74, 35.59], [-9.68, 12.82, 34.77], [2.49, 8.77, 34.64], [1.51, 6.82, 33.77], [-7.27, 13.07, 32.6], [2.5, 5.35, 32.04], [3.83, 7.75, 31.23], [1.39, 8.35, 31.15], [-8.52, 6.15, 43.87], [-6.69, 14.7, 43.01], [-10.27, 9.51, 42.92], [-0.31, 1.95, 42.08], [-9.18, 8.01, 41.29], [-6.15, 14.14, 40.19], [-10.19, 10.03, 40.1], [-11.36, 8.12, 39.25], [-8.41, 6.13, 38.39], [-6.65, 14.72, 37.43], [-9.9, 9.46, 37.38], [-0.06, 1.98, 36.43], [-9.24, 8.01, 35.56], [-6.38, 14.17, 34.64], [-10.39, 10.04, 34.6], [-11.52, 8.08, 33.48], [-8.07, 5.99, 32.64], [-5.84, 14.33, 31.17], [-10.1, 9.47, 31.78], [-0.21, 2.06, 30.94], [0.89, 3.47, 43.87], [-1.31, 3.99, 43.01], [-0.86, 6.83, 42.92], [-3.0, 7.31, 42.08], [0.24, 5.34, 41.29], [-0.77, 3.42, 40.19], [-0.78, 7.36, 40.1], [-1.94, 5.44, 39.25], [1.0, 3.45, 38.39], [-1.27, 4.0, 37.43], [-0.49, 6.78, 37.38], [-2.75, 7.34, 36.43], [0.24, 5.37, 35.62], [-0.86, 3.47, 34.77], [-0.95, 7.4, 34.68], [-1.99, 5.49, 33.69], [1.14, 3.53, 32.78], [-1.08, 3.98, 32.04], [-0.08, 6.65, 32.01], [-2.24, 7.08, 30.97]], "relaxed_positions_A": [[-7.0, 9.05, 6.53], [-7.13, 13.07, 6.54], [-4.87, 11.01, 7.37], [-9.25, 6.99, 7.37], [-6.67, 11.2, 9.61], [-7.45, 15.22, 9.61], [-5.43, 12.91, 9.65], [-4.66, 8.89, 9.65], [-7.22, 13.09, 11.92], [-6.9, 9.07, 11.92], [-9.12, 7.02, 12.66], [-5.0, 11.04, 12.66], [-7.02, 9.04, 14.82], [-7.11, 13.06, 14.82], [-4.89, 11.01, 15.56], [-9.24, 6.99, 15.56], [-6.68, 11.19, 17.77], [-7.44, 15.21, 17.77], [-5.43, 12.91, 17.81], [-4.66, 8.9, 17.81], [-7.22, 13.09, 20.02], [-6.9, 9.08, 20.02], [-9.12, 7.03, 20.76], [-5.0, 11.05, 20.76], [-7.02, 9.04, 22.91], [-7.11, 13.06, 22.91], [-4.89, 11.01, 23.65], [-9.24, 6.99, 23.65], [-6.71, 11.2, 25.8], [-7.36, 15.27, 25.78], [-5.42, 12.97, 25.75], [-4.65, 8.91, 25.95], [-7.26, 13.21, 27.82], [-7.19, 9.12, 29.38], [-9.21, 7.05, 28.78], [-5.16, 11.16, 28.65], [-2.96, 9.05, 6.53], [-7.13, 5.04, 6.54], [-0.83, 11.01, 7.37], [-5.22, 6.99, 7.37], [-2.64, 11.2, 9.61], [-7.45, 7.18, 9.61], [-5.43, 4.87, 9.65], [-0.62, 8.89, 9.65], [-7.22, 5.05, 11.92], [-2.87, 9.07, 11.92], [-5.09, 7.02, 12.66], [-0.96, 11.04, 12.66], [-2.98, 9.04, 14.82], [-7.11, 5.02, 14.82], [-0.85, 11.01, 15.56], [-5.2, 6.99, 15.56], [-2.64, 11.19, 17.77], [-7.44, 7.17, 17.77], [-5.43, 4.88, 17.81], [-0.63, 8.9, 17.81], [-7.22, 5.06, 20.02], [-2.87, 9.08, 20.02], [-5.09, 7.03, 20.76], [-0.96, 11.05, 20.76], [-2.98, 9.04, 22.91], [-7.11, 5.02, 22.91], [-0.85, 11.01, 23.65], [-5.2, 6.99, 23.65], [-2.66, 11.15, 25.93], [-7.4, 7.22, 25.81], [-5.37, 4.86, 25.95], [-0.72, 8.87, 25.97], [-7.38, 5.16, 27.85], [-2.9, 9.18, 28.15], [-5.35, 6.98, 28.75], [-0.7, 10.75, 29.21], [-11.03, 9.05, 6.53], [0.94, 5.04, 6.54], [-8.9, 11.01, 7.37], [2.85, 6.99, 7.37], [1.4, 3.16, 9.61], [0.62, 7.18, 9.61], [-9.46, 12.91, 9.65], [-8.69, 8.89, 9.65], [0.85, 5.05, 11.92], [-10.94, 9.07, 11.92], [2.98, 7.02, 12.66], [-9.03, 11.04, 12.66], [-11.05, 9.04, 14.82], [0.96, 5.02, 14.82], [-8.92, 11.01, 15.56], [2.87, 6.99, 15.56], [1.39, 3.15, 17.77], [0.63, 7.17, 17.77], [-9.46, 12.91, 17.81], [-8.7, 8.9, 17.81], [0.85, 5.06, 20.02], [-10.94, 9.08, 20.02], [2.98, 7.03, 20.76], [-9.03, 11.05, 20.76], [-11.05, 9.04, 22.91], [0.96, 5.02, 22.91], [-8.92, 11.01, 23.65], [2.87, 6.99, 23.65], [1.39, 3.2, 25.82], [0.51, 7.11, 25.98], [-9.59, 13.0, 25.94], [-8.5, 9.0, 25.98], [0.92, 5.31, 29.46], [-10.83, 9.15, 27.89], [3.18, 7.14, 28.85], [-9.06, 11.31, 28.81], [1.08, 9.05, 6.53], [-3.09, 5.04, 6.54], [-0.83, 2.97, 7.37], [-1.18, 6.99, 7.37], [-2.64, 3.16, 9.61], [-3.42, 7.18, 9.61], [-1.39, 4.87, 9.65], [-0.62, 0.85, 9.65], [-3.18, 5.05, 11.92], [1.17, 9.07, 11.92], [-1.05, 7.02, 12.66], [-0.96, 3.01, 12.66], [1.05, 9.04, 14.82], [-3.07, 5.02, 14.82], [-0.85, 2.97, 15.56], [-1.17, 6.99, 15.56], [-2.64, 3.15, 17.77], [-3.41, 7.17, 17.77], [-1.39, 4.88, 17.81], [-0.63, 0.86, 17.81], [-3.18, 5.06, 20.02], [1.17, 9.08, 20.02], [-1.05, 7.03, 20.76], [-0.96, 3.01, 20.76], [1.05, 9.04, 22.91], [-3.07, 5.02, 22.91], [-0.85, 2.98, 23.65], [-1.17, 6.99, 23.65], [-2.69, 3.11, 25.89], [-3.44, 7.17, 25.91], [-1.46, 4.84, 26.01], [-0.64, 0.86, 25.83], [-3.33, 4.96, 28.15], [1.28, 9.04, 27.95], [-1.45, 6.94, 28.86], [-0.71, 2.87, 28.84], [-1.77, 8.81, 43.82], [-3.98, 9.33, 42.97], [-3.52, 12.17, 42.87], [-5.67, 12.65, 42.03], [-2.43, 10.68, 41.24], [-3.44, 8.77, 40.14], [-3.44, 12.7, 40.05], [-4.61, 10.78, 39.2], [-1.66, 8.8, 38.34], [-3.94, 9.35, 37.39], [-3.15, 12.13, 37.34], [-5.42, 12.68, 36.38], [-2.44, 10.71, 35.49], [-3.63, 8.79, 34.65], [-3.64, 12.69, 34.49], [-4.58, 10.77, 33.4], [-1.27, 8.74, 32.65], [-3.39, 9.24, 31.79], [-2.78, 12.14, 31.4], [-5.01, 11.98, 30.69], [-2.45, 2.12, 43.82], [-0.62, 10.67, 42.97], [-4.2, 5.47, 42.87], [-6.34, 5.95, 42.03], [-3.1, 3.98, 41.24], [-0.08, 10.11, 40.14], [-4.12, 6.0, 40.05], [-5.28, 4.08, 39.2], [-2.34, 2.1, 38.34], [-0.57, 10.69, 37.39], [-3.83, 5.43, 37.34], [-6.09, 5.98, 36.38], [-3.13, 3.99, 35.54], [-0.2, 10.12, 34.61], [-4.25, 6.0, 34.56], [-5.3, 4.1, 33.48], [-2.22, 2.04, 32.7], [-0.3, 10.67, 31.74], [-3.71, 5.46, 31.7], [-5.8, 6.17, 30.77], [-5.14, 7.47, 43.82], [-7.34, 7.99, 42.97], [-6.89, 10.83, 42.87], [-9.03, 11.31, 42.03], [-5.79, 9.34, 41.24], [-6.8, 7.43, 40.14], [-6.81, 11.36, 40.05], [-7.97, 9.44, 39.2], [-5.03, 7.46, 38.34], [-7.3, 8.01, 37.39], [-6.52, 10.79, 37.34], [-8.78, 11.34, 36.38], [-5.83, 9.35, 35.51], [-6.99, 7.43, 34.73], [-6.98, 11.33, 34.63], [-8.11, 9.44, 33.51], [-4.74, 7.51, 32.7], [-6.98, 7.9, 32.01], [-6.56, 10.81, 31.94], [-8.74, 11.34, 31.03], [-7.83, 12.83, 43.82], [2.07, 5.31, 42.97], [2.53, 8.15, 42.87], [0.38, 8.63, 42.03], [-8.48, 14.7, 41.24], [-9.49, 12.79, 40.14], [2.61, 8.68, 40.05], [1.44, 6.76, 39.2], [-7.72, 12.81, 38.34], [2.12, 5.33, 37.39], [2.9, 8.11, 37.34], [0.63, 8.66, 36.38], [-8.52, 14.69, 35.55], [-9.71, 12.78, 34.73], [2.5, 8.73, 34.59], [1.5, 6.81, 33.66], [-7.22, 13.17, 32.54], [2.54, 5.34, 32.01], [3.82, 7.73, 31.18], [1.24, 8.42, 31.0], [-8.5, 6.13, 43.82], [-6.67, 14.69, 42.97], [-10.25, 9.49, 42.87], [-0.29, 1.93, 42.03], [-9.16, 8.0, 41.24], [-6.13, 14.13, 40.14], [-10.17, 10.02, 40.05], [-11.34, 8.1, 39.2], [-8.39, 6.12, 38.34], [-6.63, 14.71, 37.39], [-9.88, 9.45, 37.34], [-0.04, 1.96, 36.38], [-9.21, 7.96, 35.51], [-6.41, 14.13, 34.63], [-10.38, 9.96, 34.54], [-11.5, 8.03, 33.42], [-8.08, 5.91, 32.52], [-5.8, 14.21, 30.98], [-9.98, 9.44, 31.7], [-0.09, 2.03, 30.85], [0.92, 3.45, 43.82], [-1.29, 3.97, 42.97], [-0.83, 6.81, 42.87], [-2.98, 7.29, 42.03], [0.26, 5.32, 41.24], [-0.75, 3.41, 40.14], [-0.75, 7.34, 40.05], [-1.92, 5.42, 39.2], [1.03, 3.44, 38.34], [-1.25, 3.99, 37.39], [-0.46, 6.77, 37.34], [-2.73, 7.32, 36.38], [0.22, 5.34, 35.55], [-0.93, 3.44, 34.73], [-0.93, 7.38, 34.63], [-1.96, 5.47, 33.54], [1.25, 3.48, 32.72], [-0.94, 3.92, 32.01], [-0.13, 6.68, 31.93], [-2.34, 7.17, 30.89]], "largest_force_eV_per_A": 0.042}, "notes_on_the_results": {"warnings": ["The Fermi level has reached r²SCAN's own conduction band, whose carriers hold it back, so the barriers are less sure. The edges are read just behind the relaxed atoms.", "A negative barrier's size isn't reliable, since the edges were corrected after the charge had settled, and the k-mesh misses the band's extremum. It means that there is little or no barrier, and that the other is about the gap.", "The joined cell has rearranged, moving an atom of Nd in NdS₂ by 1.4 Å and an atom of Pt in PtSi by 1.3 Å, and another search could end elsewhere.", "The crystals have begun to react or mix, and the values include that. These atoms have lost at least half of their shortest bonds to their own crystal, and are bonded to the other: 1 Nd of NdS₂ (from S to Pt)."]}, "run_times": ["structure search with the learned potential PET-MAD and D3 (264 atoms): 491 s on 16 vCPUs (AMD EPYC).", "r²SCAN+rVV10 potentials and edges of a bulk crystal in our DFT code (12 atoms): 9 s on 16 vCPUs (AMD EPYC).", "HSE06 band edges of a bulk crystal in our DFT code (12 atoms): 29 s on 16 vCPUs (AMD EPYC).", "r²SCAN+rVV10 relaxation of a slab in our DFT code, 3 runs (120 to 264 atoms): 237 to 1,950 s each on 16 vCPUs (Intel Xeon).", "r²SCAN+rVV10 single point of a slab in our DFT code (264 atoms): 365 s on 60 vCPUs (AMD EPYC).", "r²SCAN+rVV10 single point of a slab in our DFT code, 2 runs (120 to 144 atoms): 135 to 199 s each on 16 vCPUs (Intel Xeon)."]}